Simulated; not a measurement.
{"title": "Ordered monolayers of R–NH₂ (R = dodecyl) on bare W(110)", "method": "Plane-wave PAW DFT in VASP 6.6.1, at 0 K with no vibrations. rev-vdW-DF2 relaxed the structures, and r²SCAN+rVV10, optB88-vdW and BEEF-vdW are single points on those. The three vdW-DFs use VASP's recommended PAW datasets at 500 eV, and r²SCAN+rVV10 harder ones at 600 eV. The single points have real-space projectors, a dipole correction and on a metal a finer mesh of k-points than the relaxations. Smearing is Gaussian, of 0.15 eV on a metal and otherwise 0.03, and energies are extrapolated to none. At each density, rigid molecules with extended chains were packed from random starts, the learned potential PET-MAD-S with D3 relaxed and varied the best of those, and DFT relaxed the lowest few. The free molecule is the lowest of up to four conformers, with its chain extended.", "known_errors": "This kind of calculation missed our marks against measured monolayers, each of which was compared at its measured density, or else at the one with the lowest energy per molecule. For 33 layers the change of work function was off by 0.5 to 0.6 eV (69 to 87%, by the functional), mostly too negative, which is about as poor as guessing one value. Only 8 of those were measured from a clean face, and there rev-vdW-DF2 was off by 0.4 eV (56%). The tilts of 22 were off by 23° (109%), mostly too large. The thicknesses of 13 were off by 18%, and the densities of 18 by 19%, both mostly too small. The energies are unchecked. A second, harder search of 55 random layers found a packing over 0.1 eV lower for 3 of them, by up to 0.3 eV (16%). It moved their changes of work function, which depend strongly on the packing, by about 0.14 eV (12%) on average, and by up to 1.6 eV. Finer k-points moved 16 layers' energies by at most 0.02 eV (0.3% on average). The layer is a perfect crystal with at most three molecules in its cell, on a flat face. So small a cell can space the heads unevenly, which overstates a layer's crowding. A real layer has disordered chains, domains and pinholes, and may rebuild the face, as thiolates do on Cu, Ag and Au by binding adatoms. The search started from the stated form of the head, with acidic protons free to move, so another form may be lower. No barrier to forming the layer, or to its falling apart, was calculated. The energies leave out the entropy that a gas loses on binding, and any solvent, so they don't by themselves say which density forms. ", "face": {"name": "bare W(110)", "made": "The slab was cut from the bulk crystal, with 4 atomic layers. The lowest 2 are held at the bulk's places. It keeps the lattice constants of r²SCAN+rVV10, and was relaxed again in each layer's own cell."}, "molecule": {"formula": "C₁₂H₂₇N", "smiles": "NCCCCCCCCCCCC", "R": "dodecyl"}, "equation": "R–NH₂ → RNH₂*", "notation": "* marks what is on the face, and a negative energy is downhill from the clean face and the gas. A tilt is from the face's normal, and the thickness runs from the clean face's highest atom to each molecule's highest, both other than H, and is averaged over the cell's molecules. The change of work function is that of the vacuum level over the face, against that under the slab.", "layers": [{"molecules_per_nm²": 4.72, "area_per_molecule_Å²": 21.2, "molecules_in_the_cell": 1, "k_points": "9×10", "energy_of_the_equation_per_molecule_eV": {"rev-vdW-DF2": -2.06, "r²SCAN+rVV10": -2.12, "optB88-vdW": -2.45, "BEEF-vdW": -1.62}, "energy_per_area_in_rev-vdW-DF2_eV_per_nm²": -9.7, "change_of_work_function_eV": {"rev-vdW-DF2": -2.96, "r²SCAN+rVV10": -3.14, "optB88-vdW": -2.96, "BEEF-vdW": -2.94}, "work_function_of_the_clean_slab_eV": {"rev-vdW-DF2": 5.07, "r²SCAN+rVV10": 5.02, "optB88-vdW": 5.07, "BEEF-vdW": 5.07}, "tilt_of_each_tail_degrees": [31], "thickness_Å": 15.5, "gauche_bonds_within_the_cell's_tails": 0, "each_molecule's_bonds_to_the_face_Å": ["N–W 2.32"], "packings_relaxed_with_the_potential": 65, "DFT's_other_packings_above_it_eV_per_molecule": [0.03, 0.03]}, {"molecules_per_nm²": 4.04, "area_per_molecule_Å²": 24.7, "molecules_in_the_cell": 2, "k_points": "4×9", "energy_of_the_equation_per_molecule_eV": {"rev-vdW-DF2": -2.08, "r²SCAN+rVV10": -2.2, "optB88-vdW": -2.48, "BEEF-vdW": -1.45}, "energy_per_area_in_rev-vdW-DF2_eV_per_nm²": -8.4, "change_of_work_function_eV": {"rev-vdW-DF2": -2.72, "r²SCAN+rVV10": -2.86, "optB88-vdW": -2.72, "BEEF-vdW": -2.71}, "work_function_of_the_clean_slab_eV": {"rev-vdW-DF2": 5.12, "r²SCAN+rVV10": 5.02, "optB88-vdW": 5.07, "BEEF-vdW": 5.07}, "tilt_of_each_tail_degrees": [47, 47], "thickness_Å": 12.7, "gauche_bonds_within_the_cell's_tails": 0, "each_molecule's_bonds_to_the_face_Å": ["N–W 2.30", "N–W 2.33"], "packings_relaxed_with_the_potential": 78, "DFT's_other_packings_above_it_eV_per_molecule": [0.02, 0.09]}, {"molecules_per_nm²": 3.54, "area_per_molecule_Å²": 28.3, "molecules_in_the_cell": 1, "k_points": "8×8", "energy_of_the_equation_per_molecule_eV": {"rev-vdW-DF2": -2.17, "r²SCAN+rVV10": -2.27, "optB88-vdW": -2.55, "BEEF-vdW": -1.57}, "energy_per_area_in_rev-vdW-DF2_eV_per_nm²": -7.7, "change_of_work_function_eV": {"rev-vdW-DF2": -2.61, "r²SCAN+rVV10": -2.74, "optB88-vdW": -2.6, "BEEF-vdW": -2.57}, "work_function_of_the_clean_slab_eV": {"rev-vdW-DF2": 5.07, "r²SCAN+rVV10": 5.02, "optB88-vdW": 5.06, "BEEF-vdW": 5.06}, "tilt_of_each_tail_degrees": [53], "thickness_Å": 11.4, "gauche_bonds_within_the_cell's_tails": 0, "each_molecule's_bonds_to_the_face_Å": ["N–W 2.31"], "packings_relaxed_with_the_potential": 78, "DFT's_other_packings_above_it_eV_per_molecule": [0.0, 0.08]}], "between_the_densities": {"molecules_per_nm²_with_the_lowest_energy_per_molecule": {"rev-vdW-DF2": 3.54, "r²SCAN+rVV10": 3.54, "optB88-vdW": 3.54, "BEEF-vdW": 4.72}, "one_density_is_within_0.05_eV_of_the_lowest_in_every_method": false, "energy_of_each_added_molecule_eV": {"from 3.54 to 4.04 per nm²": {"rev-vdW-DF2": -1.5, "r²SCAN+rVV10": -1.7, "optB88-vdW": -2.0, "BEEF-vdW": -0.6}, "from 4.04 to 4.72 per nm²": {"rev-vdW-DF2": -1.9, "r²SCAN+rVV10": -1.6, "optB88-vdW": -2.3, "BEEF-vdW": -2.6}}, "note": "An added molecule's energy is a small difference between two layers, which magnifies their errors several times."}, "structure_of_one_layer": {"molecules_per_nm²": 4.72, "cell_Å": [[0.913, 5.162, 0.0], [-3.65, 2.581, 0.0], [0.0, 0.0, 42.0]], "atoms_Å": ["W -2.74 3.87 1.00 held", "W -1.83 5.16 3.24 held", "W -1.83 1.29 5.48", "W -0.93 2.58 7.65", "W 0.00 3.87 1.00 held", "W 0.00 0.00 3.24 held", "W -2.74 3.88 5.48", "W -1.82 5.16 7.78", "W -1.83 1.29 1.00 held", "W -0.91 2.58 3.24 held", "W 0.00 3.87 5.50", "W -3.64 2.60 7.64", "N -1.83 5.32 10.10", "C -2.95 4.80 10.90", "C -2.94 5.22 12.37", "C -4.17 4.69 13.11", "C -4.26 5.15 14.56", "C -5.52 4.64 15.27", "C -5.63 5.12 16.72", "C -6.88 4.61 17.43", "C -7.00 5.09 18.88", "C -8.25 4.57 19.59", "C -8.37 5.03 21.04", "C -9.61 4.48 21.75", "C -9.72 4.93 23.20", "H -0.93 4.90 10.38", "H -1.73 6.34 10.19", "H -3.88 5.14 10.41", "H -2.95 3.70 10.79", "H -2.01 4.87 12.87", "H -2.92 6.33 12.43", "H -5.08 5.01 12.56", "H -4.17 3.58 13.07", "H -3.36 4.81 15.11", "H -4.24 6.25 14.60", "H -5.53 3.53 15.25", "H -6.41 4.96 14.71", "H -5.61 6.22 16.74", "H -4.73 4.79 17.29", "H -7.78 4.93 16.86", "H -6.90 3.50 17.41", "H -7.00 6.20 18.90", "H -6.10 4.78 19.44", "H -9.15 4.89 19.03", "H -8.25 3.46 19.55", "H -8.38 6.13 21.08", "H -7.46 4.72 21.60", "H -10.51 4.79 21.19", "H -9.59 3.37 21.70", "H -9.75 6.03 23.28", "H -10.63 4.54 23.69", "H -8.85 4.58 23.79"]}, "run_times": ["rev-vdW-DF2 relaxation of a molecule in VASP, with the learned potential PET-MAD-S choosing the steps, 2 runs (40 atoms): 335 to 375 s each on 32 vCPUs (AMD EPYC).", "single points of a molecule in VASP, in rev-vdW-DF2, optB88-vdW, BEEF-vdW (40 atoms): 439 s on 32 vCPUs (AMD EPYC).", "single points of a molecule in VASP, in r²SCAN+rVV10 (40 atoms): 391 s on 32 vCPUs (AMD EPYC).", "search over packings with the learned potential PET-MAD-S and D3, 2 runs (52 to 56 atoms): 256 to 370 s each on 16 vCPUs (AMD EPYC).", "rev-vdW-DF2 relaxation in VASP, with the learned potential PET-MAD-S choosing the steps, 9 runs (52 to 108 atoms): 1,377 to 6,773 s each on 32 vCPUs (AMD EPYC).", "rev-vdW-DF2 relaxation in VASP, with the learned potential PET-MAD-S choosing the steps, 10 runs (12 to 28 atoms): 495 to 3,917 s each on 16 vCPUs (AMD EPYC, Intel Xeon).", "single points in VASP, in rev-vdW-DF2, optB88-vdW, BEEF-vdW, 7 runs (52 to 108 atoms): 1,672 to 4,736 s each on 32 vCPUs (AMD EPYC, Intel Xeon).", "single points in VASP, in r²SCAN+rVV10, 6 runs (12 to 108 atoms): 3,401 to 8,089 s each on 32 vCPUs (AMD EPYC, Intel Xeon).", "single points in VASP, in rev-vdW-DF2, with spin, 3 runs (52 to 108 atoms): 522 to 1,164 s each on 32 vCPUs (AMD EPYC).", "single points in VASP, in rev-vdW-DF2, optB88-vdW, BEEF-vdW, 7 runs (12 to 28 atoms): 2,171 to 5,491 s each on 16 vCPUs (AMD EPYC).", "search over packings with the learned potential PET-MAD-S and D3 (108 atoms): 576 s on 32 vCPUs (AMD EPYC)."]}